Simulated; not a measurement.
{"material": "P4₂/ncm AuI(001) on P2₁2₁2₁ Rb₂S₅(001)", "family": "junctions of semiconductors and insulators", "design": {"substrate": "Rb2S5", "film": "AuI", "fit": 1}, "method": "One abrupt interface between two stoichiometric slabs in vacuum, at 0 K, with the film strained to the substrate. Indices are on the axes of each space group's standard setting. Each crystal was relaxed beforehand in r²SCAN+rVV10 in VASP. The learned potential PET-MAD ranked its faces and endings, and with D3 chose the arrangement, and but for magnetic metals and some other magnets set the film's thinning and inner displacements and each slab's far face, which DFT holds as they are. r²SCAN+rVV10 in our DFT code (PAW, 480 eV, dipole correction) relaxed up to 6 Å on each side of the interface, and the same atoms of each slab alone, for up to three pairs of endings. The values are those of the pair with the highest work of separation less the cost of its two cuts, which is the potential's less what the bare slabs gain in DFT. Band edges are those of the unstrained bulk crystals in HSE06, plus any spin–orbit shift from r²SCAN in VASP, lined up by the atoms' potentials in each slab's middle, and followed to the interface along any field there.", "check_against_measurements": {"summary": "The valence offsets were compared with published measurements on 103 pairs, whatever face was measured, and the conduction offsets on 40, many of them derived from measured gaps. They were 0.91 and 0.93 eV off (root mean square). Half of the valence offsets were within 0.38 eV, but 19 missed by over 1 eV, and the worst by 3.9 eV. Sorted afterwards, those with a face that is said to be made neutral by a partly filled plane, or with a warning of a field, did no better than predicting no change, and those with a gap of over 6 eV were about 1.2 eV off. The work and the dipole are unchecked. About a fifth of the library was added after this comparison: most of its magnets, ordered alloys and semimetals, every crystal of over 24 atoms, and those with Pr, Nd or a noble gas.", "properties": {"valence offset": {"bar": "missed, with a mean error in a change of 0.92 eV, against a bar of 0.35 and 1.76 for predicting no change", "least_change_taken_as_resolved": "0.95 eV"}, "conduction offset": {"bar": "missed, with a mean error in a change of 0.70 eV, against a bar of 0.35 and 1.42 for predicting no change", "least_change_taken_as_resolved": "0.95 eV"}}}, "warnings": ["Only those faces of Rb₂S₅ that have small cells were tried, so it may have one of lower energy.", "Nothing tests how far the two crystals would react in time, or whether this interface could be grown. Other faces, endings or oxygen contents can give very different values."], "substrate": {"formula": "Rb2S5", "space_group": "P2_12_12_1", "lattice_lengths_A": [6.56, 6.819, 17.492], "face": "(001)", "cells_in_the_ending": 1, "outer_planes_before_relaxing": "S, RbS₂ at 0.7 Å, S at 1.2 Å, RbS at 3.1 Å", "on_the_relaxed_bare_face": "each element's outermost atom lies at a depth of 0.0 Å for S and 0.5 Å for Rb", "hse06_gap_eV": 2.76, "r2scan_rvv10_gap_without_spin_orbit_coupling_eV": 1.99, "spin_orbit_coupling_included": true, "bare_ionisation_energy_eV": 5.16, "bare_electron_affinity_eV": 2.4}, "film": {"formula": "AuI", "space_group": "P4_2/ncm", "lattice_lengths_A": [4.278, 4.278, 13.999], "face": "(001)", "cells_in_the_ending": 1, "outer_planes_before_relaxing": "I, Au₂ at 2.1 Å", "on_the_relaxed_bare_face": "each element's outermost atom lies at a depth of 0.0 Å for I and 2.2 Å for Au", "note": "The lattice lengths are the unstrained crystal's, and the bare levels the strained film's.", "hse06_gap_eV": 2.1, "r2scan_rvv10_gap_without_spin_orbit_coupling_eV": 1.67, "spin_orbit_coupling_included": true, "bare_ionisation_energy_eV": 5.18, "bare_electron_affinity_eV": 3.08}, "fit": "5 cells of AuI(001) on 2 of Rb₂S₅(001), with [120] along [110], in 89.5 Å² and 144 atoms; the film is strained by +0.8% and −3.0% in the plane and +1.2% along its normal", "values": {"valence_offset_eV": 0.03, "conduction_offset_eV": -0.62, "work_of_separation_J_per_m2": 0.21, "shortest_distance_across_A": 3.56, "interface_dipole_eV": 0.05, "alignment": "between types I and II, as the two valence edges are nearly level"}, "standard_errors": {}, "definitions": {"valence_offset_eV": "The film's valence edge less the substrate's.", "conduction_offset_eV": "The film's conduction edge less the substrate's.", "work_of_separation_J_per_m2": "The energy to part the interface into two relaxed slabs, with the film still strained.", "shortest_distance_across_A": "The shortest distance between an atom of the substrate and one of the film.", "interface_dipole_eV": "How far joining raises the film's levels against the substrate's, from where a common vacuum level puts them."}, "search": ["the learned potential PET-MAD, with D3's dispersion, relaxed 32 placings, and has a work of separation of 0.23 J/m² for this one", "Rb₂S₅ ends, before relaxing and in one cell of its face, in S, RbS₂ at 0.7 Å, S at 1.2 Å, RbS at 3.1 Å", "AuI ends, before relaxing and in one cell of its face, in I, Au₂ at 2.1 Å"], "other_endings": [], "bonding": "shortest distance across 3.56 Å (I–S, the film's atom first); contacts within 1.17 times their covalent radii and 0.7 Å of both atoms' shortest: I–Rb 3.4 per nm² at 3.67–4.03 Å", "structure": {"cell_A": [[6.56, 6.819, 0.0], [-6.56, 6.819, 0.0], [0.0, 0.0, 60.48]], "symbols": "S Rb S S S S Rb Rb S S S S Rb S S Rb S S S S Rb Rb S S S S Rb S S Rb S S S S Rb Rb S S S S Rb S S Rb S S S S Rb Rb S S S S Rb S S Rb S S S S Rb Rb S S S S Rb S S Rb S S S S Rb Rb S S S S Rb S I Au Au I I Au Au I I Au Au I I Au Au I I Au Au I I Au Au I I Au Au I I Au Au I I Au Au I I Au Au I I Au Au I I Au Au I I Au Au I I Au Au I I Au Au I", "substrate_atoms": 84, "positions_from_the_learned_potential_A": [[-0.42, 9.48, 7.34], [2.84, 5.05, 7.89], [-3.61, 8.46, 7.91], [-1.64, 8.01, 8.14], [-0.42, 11.16, 8.61], [0.66, 4.0, 10.31], [-5.78, 7.39, 10.48], [-2.5, 9.66, 11.0], [3.9, 6.25, 11.2], [2.83, 5.95, 12.92], [1.69, 2.27, 13.37], [-0.28, 8.52, 13.47], [-0.5, 11.95, 13.6], [-3.64, 7.61, 14.17], [3.64, 4.2, 16.08], [0.5, 1.72, 16.65], [0.28, 5.11, 16.78], [4.87, 5.68, 16.87], [-2.83, 9.36, 17.32], [2.68, 2.86, 19.05], [2.5, 6.27, 19.24], [-0.78, 10.78, 19.75], [-0.6, 7.37, 19.94], [0.45, 0.87, 21.67], [1.59, 4.55, 22.12], [3.56, 5.11, 22.21], [-2.78, 8.51, 22.34], [0.36, 6.03, 22.91], [-0.36, 9.44, 24.82], [2.78, 5.1, 25.39], [-3.56, 8.52, 25.52], [-1.59, 7.96, 25.62], [-0.45, 11.1, 26.07], [0.63, 3.97, 27.78], [-5.82, 7.34, 28.1], [-2.5, 9.72, 28.55], [3.94, 6.27, 28.93], [2.87, 6.28, 30.67], [1.79, 2.13, 31.03], [-0.46, 8.65, 31.09], [-0.58, 12.09, 31.85], [-3.73, 7.27, 31.71], [-0.42, 2.66, 7.34], [-3.72, 5.05, 7.89], [2.95, 8.46, 7.91], [4.92, 8.01, 8.14], [-0.42, 4.34, 8.61], [0.66, 10.82, 10.31], [0.78, 7.39, 10.48], [-2.5, 2.84, 11.0], [-2.66, 6.25, 11.2], [-3.73, 5.95, 12.92], [1.69, 9.09, 13.37], [-0.28, 1.7, 13.47], [-0.5, 5.13, 13.6], [2.92, 7.61, 14.17], [-2.92, 4.2, 16.08], [0.5, 8.54, 16.65], [0.28, 11.93, 16.78], [-1.69, 5.68, 16.87], [3.73, 9.36, 17.32], [2.68, 9.68, 19.05], [-4.06, 6.27, 19.24], [-0.78, 3.96, 19.75], [5.96, 7.37, 19.94], [0.45, 7.69, 21.67], [1.59, 11.37, 22.12], [-3.0, 5.11, 22.21], [3.78, 8.51, 22.34], [0.36, 12.85, 22.91], [-0.36, 2.62, 24.82], [-3.78, 5.1, 25.39], [3.0, 8.52, 25.52], [4.97, 7.96, 25.62], [-0.45, 4.28, 26.07], [0.62, 10.78, 27.78], [0.76, 7.38, 28.03], [-2.49, 2.85, 28.54], [-2.63, 6.25, 28.64], [-3.77, 5.77, 30.28], [1.4, 9.36, 30.68], [-0.22, 1.8, 31.07], [-0.42, 5.23, 31.06], [2.85, 8.17, 31.58], [-0.96, 11.77, 53.14], [0.35, 11.08, 50.95], [-0.95, 8.36, 50.95], [1.67, 10.41, 48.76], [-0.96, 11.76, 46.0], [1.01, 9.04, 43.86], [-1.62, 10.4, 43.85], [1.67, 10.39, 41.7], [-0.91, 11.73, 38.95], [0.39, 11.07, 36.74], [-0.93, 8.35, 36.75], [1.69, 10.36, 34.52], [1.66, 3.58, 53.14], [-3.58, 9.72, 50.95], [-4.89, 6.99, 50.95], [-2.27, 9.05, 48.76], [1.67, 3.58, 46.0], [-2.93, 7.68, 43.86], [1.01, 2.22, 43.85], [-2.27, 9.03, 41.7], [1.7, 3.55, 38.97], [-3.56, 9.69, 36.76], [-4.89, 6.98, 36.79], [-2.23, 9.05, 34.55], [0.35, 7.67, 53.14], [1.66, 6.99, 50.95], [0.36, 4.27, 50.95], [2.98, 6.32, 48.76], [0.36, 7.67, 46.0], [2.32, 4.95, 43.86], [-0.31, 6.31, 43.85], [2.98, 6.3, 41.7], [0.35, 7.65, 38.96], [1.69, 6.96, 36.79], [0.36, 4.24, 36.8], [2.98, 6.24, 34.59], [-3.59, 6.31, 53.14], [-2.27, 5.63, 50.95], [2.98, 9.72, 50.95], [-0.96, 4.96, 48.76], [-3.58, 6.3, 46.0], [-1.62, 3.58, 43.86], [-4.24, 4.95, 43.85], [-0.95, 4.94, 41.7], [-3.58, 6.3, 39.0], [-2.28, 5.63, 36.81], [2.98, 9.71, 36.76], [-0.99, 4.91, 34.61], [4.29, 9.04, 53.14], [-0.96, 1.54, 50.95], [4.29, 5.63, 50.95], [0.35, 0.86, 48.76], [4.29, 9.03, 46.0], [-0.3, 13.13, 43.86], [3.63, 7.68, 43.85], [0.36, 0.85, 41.7], [4.27, 9.03, 38.97], [-0.97, 1.5, 36.79], [4.31, 5.58, 36.78], [0.39, 0.91, 34.59]], "relaxed_positions_A": [[-0.42, 9.48, 7.34], [2.84, 5.05, 7.89], [-3.61, 8.46, 7.91], [-1.64, 8.01, 8.14], [-0.42, 11.16, 8.61], [0.66, 4.0, 10.31], [-5.78, 7.39, 10.48], [-2.5, 9.66, 11.0], [3.9, 6.25, 11.2], [2.83, 5.95, 12.92], [1.69, 2.27, 13.37], [-0.28, 8.52, 13.47], [-0.5, 11.95, 13.6], [-3.64, 7.61, 14.17], [3.64, 4.2, 16.08], [0.5, 1.72, 16.65], [0.28, 5.11, 16.78], [4.87, 5.68, 16.87], [-2.83, 9.36, 17.32], [2.68, 2.86, 19.05], [2.5, 6.27, 19.24], [-0.78, 10.78, 19.75], [-0.6, 7.37, 19.94], [0.45, 0.87, 21.67], [1.59, 4.55, 22.12], [3.56, 5.11, 22.21], [-2.78, 8.51, 22.34], [0.36, 6.03, 22.91], [-0.36, 9.44, 24.82], [2.78, 5.1, 25.39], [-3.56, 8.52, 25.52], [-1.59, 7.96, 25.62], [-0.45, 11.1, 26.07], [0.61, 3.96, 27.8], [-5.81, 7.36, 28.08], [-2.52, 9.7, 28.52], [3.92, 6.28, 28.91], [2.89, 6.3, 30.68], [1.84, 2.09, 31.07], [-0.47, 8.6, 31.08], [-0.53, 12.06, 31.6], [-3.68, 7.24, 31.72], [-0.42, 2.66, 7.34], [-3.72, 5.05, 7.89], [2.95, 8.46, 7.91], [4.92, 8.01, 8.14], [-0.42, 4.34, 8.61], [0.66, 10.82, 10.31], [0.78, 7.39, 10.48], [-2.5, 2.84, 11.0], [-2.66, 6.25, 11.2], [-3.73, 5.95, 12.92], [1.69, 9.09, 13.37], [-0.28, 1.7, 13.47], [-0.5, 5.13, 13.6], [2.92, 7.61, 14.17], [-2.92, 4.2, 16.08], [0.5, 8.54, 16.65], [0.28, 11.93, 16.78], [-1.69, 5.68, 16.87], [3.73, 9.36, 17.32], [2.68, 9.68, 19.05], [-4.06, 6.27, 19.24], [-0.78, 3.96, 19.75], [5.96, 7.37, 19.94], [0.45, 7.69, 21.67], [1.59, 11.37, 22.12], [-3.0, 5.11, 22.21], [3.78, 8.51, 22.34], [0.36, 12.85, 22.91], [-0.36, 2.62, 24.82], [-3.78, 5.1, 25.39], [3.0, 8.52, 25.52], [4.97, 7.96, 25.62], [-0.45, 4.28, 26.07], [0.58, 10.77, 27.8], [0.77, 7.39, 28.01], [-2.5, 2.84, 28.51], [-2.65, 6.26, 28.61], [-3.76, 5.75, 30.26], [1.39, 9.34, 30.69], [-0.19, 1.78, 31.1], [-0.44, 5.2, 30.97], [2.86, 8.18, 31.59], [-0.95, 11.75, 53.14], [0.36, 11.07, 50.95], [-0.94, 8.34, 50.94], [1.68, 10.4, 48.75], [-0.94, 11.74, 46.0], [1.02, 9.02, 43.85], [-1.61, 10.39, 43.84], [1.68, 10.38, 41.69], [-0.9, 11.72, 38.92], [0.4, 11.07, 36.71], [-0.93, 8.36, 36.73], [1.69, 10.35, 34.51], [1.67, 3.57, 53.14], [-3.57, 9.71, 50.95], [-4.88, 6.98, 50.94], [-2.26, 9.03, 48.75], [1.68, 3.56, 46.0], [-2.92, 7.66, 43.85], [1.02, 2.2, 43.84], [-2.26, 9.01, 41.69], [1.69, 3.55, 38.92], [-3.55, 9.68, 36.73], [-4.9, 6.99, 36.73], [-2.22, 9.04, 34.54], [0.36, 7.66, 53.14], [1.68, 6.98, 50.95], [0.37, 4.25, 50.94], [2.99, 6.3, 48.75], [0.37, 7.65, 46.0], [2.33, 4.93, 43.85], [-0.29, 6.3, 43.84], [2.99, 6.29, 41.69], [0.36, 7.65, 38.92], [1.69, 6.96, 36.77], [0.36, 4.24, 36.76], [3.01, 6.26, 34.59], [-3.57, 6.3, 53.14], [-2.26, 5.61, 50.95], [2.99, 9.71, 50.94], [-0.95, 4.94, 48.75], [-3.57, 6.29, 46.0], [-1.6, 3.57, 43.85], [-4.23, 4.93, 43.84], [-0.94, 4.92, 41.69], [-3.58, 6.31, 38.93], [-2.28, 5.64, 36.76], [2.98, 9.71, 36.73], [-0.98, 4.91, 34.59], [4.3, 9.02, 53.14], [-0.95, 1.52, 50.95], [4.3, 5.61, 50.94], [0.36, 0.85, 48.75], [4.3, 9.02, 46.0], [-0.29, 13.12, 43.85], [3.64, 7.66, 43.84], [0.37, 0.83, 41.69], [4.28, 9.02, 38.91], [-0.96, 1.5, 36.75], [4.3, 5.57, 36.77], [0.37, 0.91, 34.55]], "largest_force_eV_per_A": 0.015}, "run_times": ["structure search with the learned potential PET-MAD and D3 (144 atoms): 278 s on 16 vCPUs (AMD EPYC).", "r²SCAN+rVV10 potentials and edges of a bulk crystal in our DFT code, 2 runs (8 to 28 atoms): 5 to 16 s each on 16 vCPUs (AMD EPYC).", "HSE06 band edges of a bulk crystal in our DFT code (28 atoms): 35 s on 60 vCPUs (Intel Xeon).", "HSE06 band edges of a bulk crystal in our DFT code (8 atoms): 18 s on 16 vCPUs (AMD EPYC).", "r²SCAN+rVV10 relaxation of a slab in our DFT code, 3 runs (60 to 144 atoms): 39 to 517 s each on 16 vCPUs (AMD EPYC, Intel Xeon).", "r²SCAN+rVV10 single point of a slab in our DFT code, 3 runs (60 to 144 atoms): 16 to 176 s each on 16 vCPUs (AMD EPYC, Intel Xeon)."]}